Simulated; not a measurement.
{"formula": "AgInGeTe4", "space_group": "I-4", "property": "orbital make-up of the electronic states", "method": {"name": "r²SCAN+rVV10, with Löwdin's projections of the states", "program": "our DFT code", "known_error": "In our tests on 61 crystals, our DFT code and VASP agreed within 0.05 eV on a centre and 1 point on a share nine times in ten, but another choice of orbitals often changes a share by 10 to 60% of itself, and typically moves a centre by 0.1 eV, or by 0.3 for an early metal's d and 0.7 for a metal's p."}, "notes": ["Our DFT code projects the states on free atoms' orbitals, made orthogonal by Löwdin's method, and our own script averages over energy, so counts and shares are approximate.", "A shell's centre is the mean energy of the middle 80% of its filled states, over all its element's atoms, and its marks are the means around their 10% and 90% points. Its count includes its share of the bonds, so a formally empty shell has one too.", "Energies are from the valence-band top, and states are counted down to −12 eV, or −17 for In 5s, In 5p, Ge 4s, Ge 4p, Te 5s and Te 5p. A shell may have gaps between its marks, so its centre is a mean and needn't be a level. Weight in a distant band can pull a mark far out, and the centre too.", "The shares of the highest filled and the lowest empty state are means over any states that are degenerate with them. Those within 0.3 eV can differ, since a flatter band nearby can outweigh that state.", "The rest of the states lies in shells that aren't named, such as most elements' outer s, or in no orbital, as between the atoms. Most metals' empty p shells aren't projected on, so their neighbours' counts and shares take in part of that weight.", "These states are calculated without spin–orbit coupling, which would split In 5p and Te 5p.", "The remaining notes are on the crystal's structure and ground state.", "r²SCAN+rVV10 puts Cu's and Ag's filled d levels too high, so such a compound's gap is typically 0.6 to 1.1 eV too narrow, and can close.", "With spin–orbit coupling a gap in r²SCAN+rVV10 is usually too narrow, so it needn't be nearer the real one than the gap without."], "values": {"filled_shells": {"Ag 4d": {"electrons_per_atom": 9.9, "centre_eV": -3.81, "lower_mark_eV": -4.4, "upper_mark_eV": -2.2}, "In 5s": {"electrons_per_atom": 1.1, "centre_eV": -6.04, "lower_mark_eV": -11.2, "upper_mark_eV": -3.3}, "In 5p": {"electrons_per_atom": 1.8, "centre_eV": null, "lower_mark_eV": null, "upper_mark_eV": -1.3}, "Ge 4s": {"electrons_per_atom": 1.4, "centre_eV": -9.33, "lower_mark_eV": -12.5, "upper_mark_eV": -6.2}, "Ge 4p": {"electrons_per_atom": 2.5, "centre_eV": null, "lower_mark_eV": null, "upper_mark_eV": -1.8}, "Te 5s": {"electrons_per_atom": 1.8, "centre_eV": -10.99, "lower_mark_eV": -12.4, "upper_mark_eV": -5.9}, "Te 5p": {"electrons_per_atom": 4.3, "centre_eV": -2.48, "lower_mark_eV": -5.3, "upper_mark_eV": -0.6}}, "shares_within_0.3_eV_of_the_valence_band_top_percent": {"Te 5p": 84, "Ag 4d": 7, "Ge 4p": 2, "Te 5s": 1, "In 5p": 1, "the rest": 3}, "shares_within_0.3_eV_of_the_conduction_band_bottom_percent": {"Te 5p": 58, "Ge 4s": 22, "In 5p": 7, "Ag 4d": 2, "Te 5s": 2, "Ge 4p": 1, "In 5s": 1, "the rest": 7}, "shares_of_the_highest_filled_state_percent": {"Te 5p": 86, "Ag 4d": 7, "Te 5s": 2, "Ge 4p": 1, "In 5p": 1, "the rest": 3}, "shares_of_the_lowest_empty_state_percent": {"Te 5p": 56, "Ge 4s": 24, "In 5p": 10, "Ag 4d": 2, "Te 5s": 1, "the rest": 7}}, "structure": {"cell": {"a": 6.145, "c": 11.901}, "sites": [["Ag", "2a", 0, 0, 0], ["In", "2c", 0, 0.5, 0.25], ["Ge", "2b", 0, 0, 0.5], ["Te", "8g", 0.2054, 0.2677, 0.6329]], "relaxed_in": "r²SCAN+rVV10", "starting_structure": "a guess, made by putting other elements into another crystal's structure, and relaxing or resizing it with learned potentials"}, "ground_state": {"method": "r²SCAN+rVV10", "program": "our DFT code", "energy_above_hull_meV_per_atom": 0, "magnetic_order": "none"}, "notes_on_the_results": {"notes": ["Part of In 5p lies far down, among the s bands, which pull its lower mark down to −11.5 eV, and can pull its centre too, which comes out at −4.46 eV, so neither is given as a value.", "Part of Ge 4p lies far down, among the s bands, which pull its lower mark down to −11.2 eV, and can pull its centre too, which comes out at −4.59 eV, so neither is given as a value."]}, "run_times": {"this_property": ["Our DFT code, r²SCAN+rVV10 single point with density of states (7 atoms, 6×6×6 k-mesh, 10×10×10 k-mesh for the density of states): 28 s on 16 vCPUs (AMD EPYC)."]}}